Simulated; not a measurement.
{"formula": "LiGd(CN2)2", "space_group": "P2_1/m", "property": "magnetic ground state among collinear orders", "method": {"name": "r²SCAN", "program": "dft", "known_error": "On compounds whose moments are Gd's in our tests, it told rightly whether a magnet has a net moment or is an antiferromagnet in 74 of 88, and gave a net moment to 14 of the 68 antiferromagnets. Its competing phases and elements may have used any of our builds. Put on one zero, their energies agreed within 0.13 meV per atom in nine of ten, but about one magnetic run in fifty ended in another state."}, "notes": ["The moments are spins alone, and a site's is that within a sphere whose radius is about 0.4 of its atom's shortest bond.", "The gap in r²SCAN is typically 20 to 30% too narrow, by our tests."], "caution": "Some of these results are doubtful; see the notes after them.", "values": {"magnetic_order": "antiferromagnetic", "kind_of_order_is_decided_in_this_method": false, "net_moment_μB_per_formula_unit": 0.0, "site_moments_μB": {"Gd": [6.91, -6.91]}, "list_of_orders": [{"order": "the ground state's order (spins opposed in all of the Gd–Gd pairs at 3.56 Å, half at 4.24 Å, all at 5.37 Å and half at 6.35 Å)", "energy_meV_per_magnetic_atom": -0.5}, {"order": "spins opposed in all of the Gd–Gd pairs at 3.56 Å, half at 4.24 Å, none at 5.37 Å and half at 6.35 Å", "energy_meV_per_magnetic_atom": -0.4}, {"order": "spins opposed in half of the Gd–Gd pairs at 3.56 Å, 3/4 at 4.24 Å, none at 5.37 Å and 3/4 at 6.35 Å", "energy_meV_per_magnetic_atom": -0.1}, {"order": "spins opposed in none of the Gd–Gd pairs at 3.56 Å, none at 4.24 Å, none at 5.37 Å and all at 6.35 Å", "energy_meV_per_magnetic_atom": -0.1}, {"order": "parallel spins", "energy_meV_per_magnetic_atom": 0}]}, "structure": {"cell": {"a": 5.372, "b": 3.564, "c": 9.925, "beta": 100.76}, "sites": [["Li", "2e", 0.0825, 0.25, 0.3523], ["Gd", "2e", 0.5297, 0.25, 0.8096], ["C", "2e", 0.7105, 0.25, 0.469], ["C", "2e", 0.9204, 0.25, 0.1086], ["N", "2e", 0.1476, 0.25, 0.1554], ["N", "2e", 0.6898, 0.25, 0.3423], ["N", "2e", 0.6905, 0.25, 0.0666], ["N", "2e", 0.7451, 0.25, 0.5934]], "relaxed_in": "r²SCAN", "starting_structure": "a guess, made by putting other elements into another crystal's structure, and relaxing or resizing it with learned potentials"}, "ground_state": {"method": "r²SCAN", "program": "dft", "energy_above_hull_meV_per_atom": 11}, "notes_on_the_results": {"notes": ["By their coarse meshes of k-points, the list's energies can be several meV off.", "The lowest orders that were compared lie within 1 meV per magnetic atom of each other, so in this method the crystal would order only below about 10 K, if at all, unless other pairs of spins couple more strongly.", "The magnetic order is undecided, since the lowest states are too close to rank with confidence. One of them has a net moment of 7.0 μB per formula unit, and the values are for another. Spins are opposed in all of the Gd–Gd pairs at 3.56 Å and in half at 4.24 Å. The spins form alternating (112) layers, 2.4 Å apart.", "This is the lowest state found from 11 collinear starts. The list's distances and energies, per Gd, are from rougher runs with fewer k-points, on the structure relaxed from parallel spins. With the full k-points, and relaxed only where that promised a gain, this state lies 0.5 meV per Gd below parallel spins. Relaxing this order promised next to no gain, so its structure is the one to which the parallel start relaxed. The gap depends on the order: in r²SCAN and on the same k-points, another state, with a net moment of 7.0 μB per formula unit, has a gap that is 0.05 eV narrower. The list leaves out further states, from 0.0 up."]}}